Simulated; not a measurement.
{"formula": "Mg17Ga12", "space_group": "I-43m", "property": "Bader charges", "method": {"name": "r²SCAN, with Bader's analysis of the density", "program": "our DFT code", "known_error": "In our tests on over 100 crystals, our DFT code's and VASP's mean charges of an element differed by 0.01 e in the median, and by about 0.3 e at most, in perchlorates, where our DFT code's match a calculation with all the electrons."}, "notes": ["Sites are numbered by element in the order of the structure's list, and are given only where an element's atoms differ by 0.05 e or more.", "A Bader charge is not an oxidation state: in a salt it's usually smaller, and in an alloy it also counts how the atoms share the space.", "Our own script averages the atoms' charges, and gives any maximum of the density on a bond between two like atoms of a non-metal or metalloid to those atoms.", "Electrons between the atoms, as in an electride, count as an atom's unless the density has a maximum there."], "values": {"mean_charges_e": {"Mg": 1.36, "Ga": -1.92}, "charges_of_unlike_sites_e": {"Mg1": 1.44, "Mg2": 1.26, "Mg3": 1.38}, "mean_basin_volumes_Å3": {"Mg": 8.5, "Ga": 34.5}}, "structure": {"cell": {"a": 10.376}, "sites": [["Mg", "2a", 0, 0, 0], ["Mg", "8c", 0.1695, 0.1695, 0.1695], ["Mg", "24g", 0.1464, 0.1464, 0.4613], ["Ga", "24g", 0.0902, 0.0902, 0.7207]], "relaxed_in": "r²SCAN", "starting_structure": "a guess, made by putting other elements into another crystal's structure, and relaxing or resizing it with learned potentials"}, "ground_state": {"method": "r²SCAN", "program": "our DFT code", "energy_above_hull_meV_per_atom": 52, "magnetic_order": "none"}, "run_times": {"this_property": ["Our DFT code, r²SCAN single point with Bader charges (29 atoms, 6×6×6 k-mesh): 43 s on 16 vCPUs (Intel Xeon)."]}}